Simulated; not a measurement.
{"formula": "FrTaF6", "space_group": "R-3", "property": "band gap", "method": {"name": "HSE06, without phonons or spin–orbit coupling, but for the values that name the coupling", "program": "dft", "known_error": "We have no test on such crystals, and in our tests on other compounds of early transition metals HSE06 was usually wider than the measured gap, mostly an edge of absorption, by 0.4 to 1.0 eV."}, "notes": ["HSE06's band edges were sought on its k-mesh, at points where the ground state's bands lie at or near their edges, and where its own levels pointed to a narrower gap. So a place that symmetry doesn't fix is usually taken from those bands, and is only rough.", "The change that spin–orbit coupling makes to the gap is from HSE06 made self-consistent with it.", "Coordinates of k are in the reciprocal axes of the conventional cell.", "The remaining notes are on the crystal's structure and ground state.", "Nearly all the compounds of Fr from which the hull is built are copies of like elements' compounds, so a missing competing phase is likelier than usual."], "values": {"band_gap_eV": 8.59, "gap_type": "indirect", "valence_top_at": "near k = (0, 0, 0.5)", "conduction_bottom_at": "zone-boundary point k = (0.5, 0.5, 0)", "least_direct_gap_eV": 8.67, "least_direct_gap_at": "near k = (0.7, −0.41, 0.09)", "band_gap_with_spin_orbit_eV": 7.77, "least_direct_gap_with_spin_orbit_eV": 7.84}, "structure": {"cell": {"a": 7.99, "c": 8.283}, "sites": [["Fr", "3a", 0, 0, 0], ["Ta", "3b", 0, 0, 0.5], ["F", "18f", 0.0471, 0.2127, 0.635]], "relaxed_in": "r²SCAN", "starting_structure": "a guess, made by putting other elements into another crystal's structure, with its cell estimated from like compounds, by learned potentials and a fit to DFT's volumes"}, "ground_state": {"method": "r²SCAN", "program": "dft", "energy_above_hull_meV_per_atom": 0, "band_gap_eV": 7.15, "band_gap_with_spin_orbit_eV": 6.65, "magnetic_order": "none"}, "run_times": {"this_property": ["HSE06 single point with band energies, 2 runs (8 atoms): 10 s (54 k-points, bands at 6 k-points) and 11 s (3×3×3 k-mesh, bands at 4 k-points) on 16 vCPUs.", "HSE06+SOC single point with band energies (8 atoms, 3×3×3 k-mesh, bands at 4 k-points): 91 s on 32 vCPUs (AMD EPYC).", "Together these used 54 vCPU-minutes."]}}